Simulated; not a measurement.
{"formula": "Mn2Cu3Sb4", "space_group": "P6_3/mmc", "property": "plasma frequency and Fermi velocity", "method": {"name": "r²SCAN", "program": "The DFT code and BoltzTraP2 26.3.1", "known_error": "In our tests on 28 metals, its plasma frequencies missed the measured ones by 13% in the median and were mostly too high, most of all in the magnets Fe and FeSn, at 1.7 and 2.6 times the measured."}, "notes": ["BoltzTraP2 interpolated the bands from 936 irreducible k-points. The sums over the Fermi surface are at 300 K, without spin–orbit coupling. The plasma frequency is Drude's, unscreened. All electrons are taken to have one mean free path λ, which isn't calculated. Correlations that make electrons heavier are left out.", "These are the figures of the magnetic order that is given, and can change much with that order.", "The remaining notes are on the crystal's structure and ground state.", "r²SCAN can give a metal moments that are too large, or that the real one lacks, and can choose the wrong order."], "values": {"plasma_frequency_eV": 3.96, "rms_fermi_velocity_1e5_m_per_s": 6.52, "resistivity_times_mean_free_path_1e-16_ohm_m2": 21.9, "lowest_plasma_frequency_eV": 3.82, "highest_plasma_frequency_eV": 4.24, "resistivity_times_mean_free_path_along_best_axis_1e-16_ohm_m2": 18.3, "resistivity_times_mean_free_path_along_worst_axis_1e-16_ohm_m2": 24.3, "spin_polarisation_of_current_percent": 46}, "structure": {"cell": {"a": 8.548, "c": 5.312}, "sites": [["Mn", "2a", 0, 0, 0], ["Mn", "2c", "1/3", "2/3", 0.25], ["Cu", "6g", 0.5, 0, 0], ["Sb", "2d", "1/3", "2/3", 0.75], ["Sb", "6h", 0.1557, 0.3114, 0.25]], "relaxed_in": "r²SCAN", "starting_structure": "a guess, made by putting other elements into another crystal's structure, and relaxing or resizing it with learned potentials"}, "ground_state": {"method": "r²SCAN", "program": "dft", "energy_above_hull_meV_per_atom": 90, "magnetic_order": "ferromagnetic"}, "notes_on_the_results": {"notes": ["The plasma frequency is 3.82 eV in the ab plane and 4.24 along c, with a root mean square of 3.96.", "The resistivity times λ is 24.3 × 10⁻¹⁶ Ω m² in the ab plane and 18.3 along c, with a harmonic mean of 21.9.", "The mean plasma frequency is 3.38 eV for the majority spin and 2.06 eV for the minority spin, which add in squares. In these sums the two spins have 0.17 and 0.10 states per eV and atom, with root-mean-square velocities of 6.98 and 5.62 × 10⁵ m/s. With one relaxation time, the current's spin polarisation is 46%, in favour of the majority spin."]}, "run_times": {"this_property": ["r²SCAN single point with band energies, 17 runs (18 atoms, 360 k-points, spin-polarised): from 21 s (bands at 35 k-points) to 2.3 min (bands at 160 k-points) on 16 vCPUs, summing to 25 min.", "BoltzTraP2, band interpolation and Boltzmann transport, 5 runs (18 atoms): from 8 s (14 bands, 70 irreducible k-points) to 24 s (17 bands, 936 irreducible k-points) on 4 vCPUs (AMD EPYC), summing to 65 s.", "Together these used 6.8 vCPU-hours."]}}